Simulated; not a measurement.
{"capacitor": "A film of monoclinic (P2₁/c) HfO₂ (001), 8 cation planes thick, at the polar bulk's lattice, between W(110) electrodes", "model": "It's a periodic stack at 0 K, which starts as one domain with abrupt, coherent interfaces, though the search may move their outermost anions. One slab of the electrode joins the film's top to the next image's bottom, which shorts the capacitor. The cell's area is 78.5 Å², each plane has 6 of the film's cations, and the electrodes are strained onto it. Below, the bulk is a crystal that is held at the film's lattice in the plane, and relaxed across it. Unless a change is named, the film starts stoichiometric, with each face ending in half of a plane of O, one for each outermost cation. Its twofold axis lies in the plane, along the polar bulk's long axis, and is listed first. Polarisation is counted from the cubic fluorite's, with every O kept between its two planes of cations.", "method": "Plane-wave PAW DFT in VASP 6.6.1 at 520 eV, with 2 irreducible k-points, Gaussian smearing of 0.15 eV and no spin. For each face the learned potential PET-MAD proposed structures, from a basin-hopping search of the registry and the outermost atoms' places, at one orientation of the electrode. Where it found several low ones, they were ranked by three DFT steps each, in a film of 6 cation planes whose middle was held as in the bulk. The whole stack's atoms and its third cell vector were then relaxed in r²SCAN+rVV10, with PET-MAD proposing the steps. Every other method is a single point on that structure. A barrier is the distance from the Fermi level to the film's band edge, extrapolated to its outermost cations along the straight line of the electrostatic potential at its middle's atoms, whose slope is the field. In a polar (001) fluorite that line is fitted with a tail from each face, which falls to 31% a plane, so its field is the one that the middle would have without the faces' distortions. r²SCAN+rVV10's edges are those of a crystal that repeats the film's middle, on a Γ-centred mesh and without spin–orbit coupling. Each other method's edges are those, moved by its difference from r²SCAN+rVV10 in the bulk. r²SCAN+rVV10, PBEsol, LDA and RPBE, whose gaps are too small, are each self-consistent in the whole stack, as is TASK, whose gap is wider. The values with HSE06's edges keep r²SCAN+rVV10's potential and Fermi level in the stack. The polarisation is the Berry phase of the crystal that repeats the middle, and the displacement field adds the electrons' response to the film's field, by PBEsol's optical permittivity. A layer's offset is null where it lacks a fifth or more of the bulk's anions. A contact is a pair within 1.2 times the sum of its covalent radii, and isn't a bond where anions lie between two metals.", "known_errors": "These ideal interfaces miss our marks against measured ones, which are rough, oxidised and full of defects. Our 52 barriers with HSE06's edges are a mean of 0.6 eV (28%) off, counting three that we couldn't calculate as wholly wrong, and their changes between electrodes 0.47 eV (94%), with 71% of signs right. In GaN the Fermi level always came out too near the valence band, by up to 1.2 eV. In our own tests, HSE06 in the whole stack differed from its edges alone by a mean of 0.15 eV, and by up to 0.7 (25%). An electrode twice as thick moved two stacks' barriers by up to 0.07 eV (3%), and Quantum ESPRESSO matched VASP's PBEsol barriers to a mean of 0.01 eV (under 1%). These energies have no measured values to be checked against. Faces of nearly the same energy can have very different barriers, and the search can miss a lower one. Between HfO₂, Hf₀.₅Zr₀.₅O₂ and ZrO₂ on one electrode, beyond the usual shift between those films, 30% of the barriers differed by over 0.25 eV (14% of their mean), and the worst by 2.5 eV, which can reverse the change on switching. So such a difference may come from the face that was found, and not from the film or electrode.", "numerical_checks": "The relaxation took 18 DFT points, and left a largest force of 0.028 eV/Å. A single point with spin ended with no moment over 0.05 µB. A finer k-mesh moves PBEsol's barriers by up to 0.033 eV (0.8% of its gap), and the voltage across the film from 0.009 to 0.009 V.", "the_film's_bulk": {"lattice": "held at the film's in the plane", "atoms_in_its_cell": 12, "that_cell's_r²SCAN+rVV10_edges_A": [5.221, 5.012, 5.23], "angles_deg": [98.7, 90.0, 90.0], "gaps_eV": {"r²SCAN+rVV10": 4.65, "PBEsol": 4.08, "LDA": 4.0, "RPBE": 4.26, "TASK": 5.51, "HSE06": 5.78}, "the_polar_phase's_r²SCAN+rVV10_polarisation_across_the_film_uC_per_cm2": 54.8, "its_PBEsol_optical_permittivity": 5.0}, "the_electrodes": {"crystal": "bcc W", "face": "W(110)", "r²SCAN+rVV10_bulk_a_b_c_A": [3.153, 3.153, 3.153], "principal_strains_to_fit_the_film_percent": [1.7, -0.1], "atomic_planes": 5, "atoms_in_its_first_plane": {"W": 11}}, "against_the_polar_film": {"about": "Both capacitors have the same atoms and the polar bulk's lattice in the plane, and each has its own lowest interfaces.", "this_film": "It stays monoclinic.", "the_polar_film": "It stays polar, with 107% of the bulk's polarisation across its middle.", "energy_over_the_polar_capacitor_meV_per_formula_unit": {"r²SCAN+rVV10": 1.0, "PBEsol": -12.0, "LDA": 0.0, "RPBE": -56.0, "the_methods_agree_in_sign": "too close to tell", "PBEsol_on_a_finer_k-mesh": -10.0}, "the_same_for_the_bulk_crystals_in_that_plane_meV_per_formula_unit": {"r²SCAN+rVV10": -40.0, "PBEsol": -53.0, "LDA": -45.0, "RPBE": -77.0}, "what_the_two_interfaces_and_the_field_add_to_that_difference_J_per_m2": {"r²SCAN+rVV10": 0.39, "PBEsol": 0.4, "LDA": 0.44, "RPBE": 0.2}}, "the_film": {"outcome": "It stays monoclinic.", "between_the_outermost_cation_planes_A": 18.15, "barriers_at_the_bottom_and_top_eV": {"HSE06's edges on r²SCAN+rVV10's line-up": {"for_electrons": [1.74, 1.75], "for_holes": [3.98, 3.97]}, "r²SCAN+rVV10": {"for_electrons": [1.34, 1.35], "for_holes": [3.26, 3.25]}, "PBEsol": {"for_electrons": [1.03, 1.04], "for_holes": [2.99, 2.98]}, "LDA": {"for_electrons": [0.99, 1.0], "for_holes": [2.95, 2.94]}, "RPBE": {"for_electrons": [1.19, 1.2], "for_holes": [3.01, 3.0]}, "TASK": {"for_electrons": [1.77, 1.79], "for_holes": [3.68, 3.67]}, "PBEsol_on_a_finer_k-mesh": {"for_electrons": [1.06, 1.07], "for_holes": [2.96, 2.95]}}, "upward_field_in_the_film_MV_per_cm": {"r²SCAN+rVV10": 0.1, "PBEsol": 0.1, "LDA": 0.1, "RPBE": 0.1, "TASK": 0.1}, "r²SCAN+rVV10_in_the_middle": {"upward_polarisation_of_its_structure_at_no_field_uC_per_cm2": 0.0, "upward_displacement_field_uC_per_cm2": 0.1, "strain_across_the_film_percent": 0.4}, "r²SCAN+rVV10_cation_planes_from_the_bottom": {"height_A": [0.0, 2.57, 5.18, 7.78, 10.37, 12.97, 15.58, 18.15], "cations'_offset_above_their_layer's_anions_A": [null, 0.0, 0.0, 0.0, 0.0, 0.0, 0.0, null], "that_offset_in_the_bulk_A": [0.0, 0.0, 0.0, 0.0, 0.0, 0.0, 0.0, 0.0], "states_at_the_Fermi_level_per_eV_and_cation": [0.12, 0.0045, 0.00028, 1.8e-05, 1.8e-05, 0.00028, 0.0044, 0.12], "cations'_mean_Bader_charge_e": [2.41, 2.64, 2.64, 2.64, 2.64, 2.64, 2.64, 2.41]}, "r²SCAN+rVV10_interfaces": {"bottom": {"outermost_cations_to_the_electrode's_first_plane_A": 2.76, "that_plane's_buckling_A": 0.28, "outermost_non-metals'_heights_beyond_those_cations_A": {"O": [0.36, 0.56, 0.57, 1.15, 1.15, 1.17]}, "contacts_from_the_film_to_the_electrode": [{"pair": "O–W", "per_nm2": 11.5, "shortest_and_mean_A": [2.04, 2.16]}, {"pair": "Hf–W", "per_nm2": 30.6, "shortest_and_mean_A": [2.8, 3.47]}], "the_film_is_reconstructed_here": "Its atoms under the outermost cations lie up to 0.6 Å from the bulk's sites.", "Bader_charge_of_the_electrode's_nearer_half_e_per_nm2": 1.42, "outermost_non-metals'_mean_Bader_charges_e": {"O": -1.27}, "search": "PET-MAD relaxed 192 structures, and DFT tried 4. In J/m² over the chosen one they had 0.00, 0.00, 0.05, 0.03 in r²SCAN+rVV10, roughly, and -0.02, 0.00, 0.03, 0.04 on PET-MAD."}, "top": {"outermost_cations_to_the_electrode's_first_plane_A": 2.76, "that_plane's_buckling_A": 0.28, "outermost_non-metals'_heights_beyond_those_cations_A": {"O": [0.36, 0.55, 0.57, 1.15, 1.15, 1.15]}, "contacts_from_the_film_to_the_electrode": [{"pair": "O–W", "per_nm2": 11.5, "shortest_and_mean_A": [2.04, 2.16]}, {"pair": "Hf–W", "per_nm2": 30.6, "shortest_and_mean_A": [2.8, 3.47]}], "the_film_is_reconstructed_here": "Its atoms under the outermost cations lie up to 0.5 Å from the bulk's sites.", "Bader_charge_of_the_electrode's_nearer_half_e_per_nm2": 1.41, "outermost_non-metals'_mean_Bader_charges_e": {"O": -1.27}, "search": "PET-MAD relaxed 192 structures, and DFT tried 4. In J/m² over the chosen one they had 0.00, 0.00, 0.06, 0.07 in r²SCAN+rVV10, roughly, and -0.02, 0.00, 0.01, 0.02 on PET-MAD."}}, "r²SCAN+rVV10_structure": {"formula": "O96Hf48W55", "cell_A": [[5.221, 0.0, 0.0], [0.0, 15.035, 0.0], [-2.181, -5.535, 32.492]], "only_these_atoms_are_printed": "those from 0.7 Å inside the outermost cations' planes to 3.7 Å outside", "atoms_x_y_z_A": "W 0.67 5.37 -2.87; W 1.95 12.34 -2.86; W 1.54 14.96 -2.84; W 3.94 1.29 -2.83; W 2.90 6.85 -2.81; W 1.14 2.70 -2.79; W 2.43 9.46 -2.78; W 4.82 10.86 -2.75; W 5.22 8.23 -2.62; W 4.30 13.67 -2.61; W 3.55 3.90 -2.59; O 1.18 11.44 -1.17; O 1.35 1.35 -1.15; O 1.76 6.15 -1.15; O 3.84 3.94 -0.57; O 4.33 13.41 -0.56; O 4.77 8.04 -0.36; Hf 0.07 0.10 -0.13; Hf 0.16 5.21 -0.13; Hf 0.15 9.97 -0.07; Hf 2.69 2.41 0.09; Hf 2.69 12.37 0.09; Hf 2.83 7.42 0.15; O 1.93 9.16 0.40; O 1.65 14.02 0.49; O 1.38 3.88 0.63; O 3.79 10.96 17.52; O 3.52 0.83 17.66; O 3.23 5.69 17.76; Hf 2.34 7.43 18.01; Hf 2.48 2.48 18.06; Hf 2.48 12.43 18.07; Hf 5.02 4.88 18.22; Hf 5.09 14.75 18.28; Hf 5.01 9.64 18.28; O 0.39 6.82 18.51; O 0.83 1.44 18.71; O 1.32 10.91 18.72; O 3.78 13.53 19.31; O 4.00 3.39 19.31; O 3.40 8.71 19.31; W 1.58 10.99 20.75; W 0.84 1.21 20.76; W 5.14 6.65 20.77; W 0.31 4.02 20.91; W 2.70 5.42 20.95; W 4.00 12.18 20.95; W 2.22 8.04 20.97; W 1.20 13.59 20.99; W 3.60 14.95 20.99; W 3.19 2.55 21.01; W 4.46 9.52 21.03"}}, "run_times": ["r²SCAN+rVV10 relaxation of the film's bulk crystal in VASP, 2 runs (12 atoms): 678 to 857 s each on 32 vCPUs (AMD EPYC).", "r²SCAN+rVV10, PBEsol, LDA, RPBE, TASK band edges of the film's bulk crystal in VASP, 2 runs (12 atoms): 100 to 106 s each on 32 vCPUs (AMD EPYC).", "HSE06 band edges of the film's bulk crystal in VASP, 2 runs (12 atoms): 1,671 to 2,133 s each on 32 vCPUs (AMD EPYC).", "r²SCAN+rVV10 Berry phases and PBEsol optical permittivity of the film's bulk crystal in VASP (12 atoms): 1,045 s on 32 vCPUs (AMD EPYC).", "r²SCAN+rVV10 relaxation of an electrode's bulk crystal in VASP (2 atoms): 181 s on 16 vCPUs (AMD EPYC).", "search for an interface's structure with the learned potential PET-MAD, 4 runs (127 atoms): 709 to 872 s each on 32 vCPUs (AMD EPYC, Intel Xeon).", "first relaxation of a capacitor with the learned potential PET-MAD, 16 runs (163 to 199 atoms): 16 to 76 s each on 8 vCPUs (AMD EPYC, Intel Xeon).", "r²SCAN+rVV10 relaxation of a capacitor in VASP, with steps from PET-MAD, 16 runs (163 to 199 atoms): 1,490 to 10,772 s each on 32 vCPUs (AMD EPYC, Intel Xeon).", "r²SCAN+rVV10 single point of a capacitor in VASP, with Bader charges by critic2, 2 runs (199 atoms): 1,084 to 1,097 s each on 32 vCPUs (AMD EPYC).", "PBEsol, LDA, RPBE single points of a capacitor in VASP, 2 runs (199 atoms): 1,199 to 1,273 s each on 32 vCPUs (Intel Xeon).", "PBEsol single point of a capacitor in VASP, 2 runs (199 atoms): 1,291 to 1,862 s each on 32 vCPUs (AMD EPYC).", "r²SCAN+rVV10 single point of a capacitor with spin in VASP, 2 runs (199 atoms): 3,774 to 4,455 s each on 32 vCPUs (AMD EPYC).", "TASK single point of a capacitor in VASP, 2 runs (199 atoms): 1,234 to 1,420 s each on 32 vCPUs (AMD EPYC, Intel Xeon).", "r²SCAN+rVV10 band edges and Berry phase of a crystal that repeats the film's middle in VASP, 2 runs (12 atoms): 71 to 78 s each on 32 vCPUs (AMD EPYC, Intel Xeon)."]}